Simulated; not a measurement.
{"reaction": "IrCl(CO)3 + H2O2 → Ir(OOH)(CO)3 + HCl", "what": "Protolysis in the gas: the OOH of H2O2 takes the place of Cl on Ir, and that leaves with its H.", "about": "One reaction of two uncharged molecules in the gas. The first is a precursor for atomic layer or chemical vapour deposition, a fragment of one or the product of its earlier exchanges, and the other a co-reactant, etchant, by-product or radical that it may meet. Such reactions run where doses overlap, and are only analogues of those on a surface. The reaction was listed by rule, so the same pair may react faster in another way, and its molecules may never have been made. Each is taken as a monomer, though some, such as BH3 and many of Al's, dimerise. Formulas show which atoms are joined, and no multiple bonds.", "method": {"program": "PySCF 2.15.1, in Gaussian basis sets with density fitting. Elements beyond Kr have scalar-relativistic core potentials, and lighter ones no relativity.", "search": "The learned potential OrbMol-v2 searched each molecule's shapes, conformers and spins. It sought the path from random guesses with the bonds half made, and by drawing the free molecules together, and followed each saddle down on both sides. Isomers of one complex are taken to interconvert freely.", "structures": "The lowest few forms of each molecule and the lowest path's saddles were relaxed in ωB97X-D3(BJ), in def2-TZVP with def2-SVP on C and H. So were that path's intermediates, and the reactants' complex and the deepest one where the potential binds them by over 34 kJ/mol, in one whole spin. That functional also gave the harmonic vibrations (by finite differences), the dipoles, the Mayer bond orders and the Hirshfeld charges, whose free atoms are spherical, spin-restricted Hartree–Fock ones.", "energies": "Single points on those structures in def2-TZVPD, with no counterpoise correction. ωB97M-V is the main method, and each molecule has the spin that is lowest in it. Open shells are unrestricted, and so is a singlet saddle, pair's complex or molecule with a partly filled d shell, where ωB97X-D3(BJ) finds that lower. Those states were tested for stability only in that functional, from which the others start. The d⁰ molecules of Cr, Ru and Os were tested too, unless a doubt says otherwise, but are taken as open shells only where all four functionals prefer that by 8 kJ/mol or more, since exact exchange favours it. Other singlet molecules are restricted and untested. r²SCAN has no exact exchange, and usually puts barriers too low. Spin–orbit coupling is left out, but for the levels of free O, OH and halogen atoms, which are from separate first-order PBE0 runs in our DFT code.", "CCSD(T)": "On restricted Hartree–Fock orbitals with a frozen core, in def2-TZVPP, plus MP2's change on going to def2-QZVPP. It isn't extrapolated to a complete basis. Transition metals' outer s and p shells, and the d shells of Ga to Br and In to I, are correlated in these valence bases with no counterpoise correction, which overbinds their saddles and complexes (by up to 26 kJ/mol, or 39%, in a few tests in MP2).", "thermal_terms": "Ideal gases at 1 bar, of rigid rotors with unscaled harmonic vibrations, each in one conformer. The entropy of modes under about 100 cm⁻¹ is damped by Grimme's formula. All the methods share these terms.", "rates": "Transition-state theory from the free reactants over each saddle, with Eckart's tunnelling. That is in series with their meeting, as hard spheres 5 Å across, and with the products' parting, by detailed balance with such a meeting (or for a single product, with its falling apart at kT/h). They're forward rates, in the limit of high pressure, with any complex in a steady state. An error of 10 kJ/mol changes one eightfold at 300 °C. The shared entropies' error can be tenfold too, and isn't in the spread."}, "known_errors": ["Against measurements on small molecules, ωB97M-V missed three of our five marks. Its reaction enthalpies are off by 7 kJ/mol on average (8%) in 27 cases with no transition metal, which passed, and by 20 (24%) in 14 with one, which missed. Its 16 rates of abstraction are off threefold on average, which passed. Its 12 other rates are off twentyfold, and their changes between like cases by 106%, which missed. The worst are its only two of transition metals: Ti(NMe2)4 with NH3 is ten million times too slow, for no known reason, and Fe(CO)4 with H2, which changes spin, 20,000 times too fast. Its 20 activation energies are off by 7 kJ/mol (42%), which missed. In that order CCSD(T), which lacks that Ti case, is off by 6%, 16%, elevenfold, eightfold and 21%. Four more cases have no calculated rate. Nearly all the rates are of silanes and germanes, and none is of Mo, W, Ru, Rh or Ir, nor of an exchange between centres, a silylation, an addition to an oxo or a transfer of O.", "In 47 random cases with a rate, most of them small, a separate search from other random starts gave one over ten times higher in 1 (2%), by 300,000 times, and over ten times lower in 2.", "DFT refines only the potential's lowest saddle for a stage, unless that fails. "], "molecules": {"IrCl(CO)3": {"spin": "singlet", "reacting_bonds": ["Ir–Cl 2.33 Å, order 0.75"], "charges_e": ["Ir -0.00"], "dipole_D": 2.78, "symmetry_number": 2}, "H2O2": {"spin": "singlet", "reacting_bonds": ["H–O 0.97 Å, order 0.98"], "dipole_D": 1.85, "symmetry_number": 2}, "Ir(OOH)(CO)3": {"spin": "singlet", "reacting_bonds": ["Ir–O 1.98 Å, order 0.70; summed over that group's 2 donor atoms, 0.72"], "charges_e": ["Ir +0.03"], "dipole_D": 1.0, "symmetry_number": 1}, "HCl": {"spin": "singlet", "reacting_bonds": ["H–Cl 1.28 Å, order 0.99"], "dipole_D": 1.26, "symmetry_number": 1}}, "reaction_enthalpy_at_298_K_kJ_mol": {"ωB97M-V": 71.5, "PW6B95-D3(BJ)": 71.2, "PBE0-D3(BJ)": 73.5, "r²SCAN-D4": 56.8, "CCSD(T)": 67.3, "range": "16.7 kJ/mol, 25% of their mean size", "signs": "agree"}, "of_which_zero_point_kJ_mol": -10.5, "reaction_entropy_at_298_K_J_mol_K": -7.0, "ωB97M-V_reaction_free_energy_at_1_bar_kJ_mol": {"100 °C": 74.1, "200 °C": 74.7, "300 °C": 75.1, "400 °C": 75.3}, "paths": [{"whole_spin": "singlet", "tries": 304, "path": "The lowest found. A lower one may exist.", "stages": [{"saddle_between": "the reactants' complex and the products' complex, by descents in DFT", "imaginary_mode_cm-1": "56i", "enthalpy_over_the_free_reactants_at_298_K_kJ_mol": {"ωB97M-V": 53.6, "PW6B95-D3(BJ)": 57.9, "PBE0-D3(BJ)": 54.3, "r²SCAN-D4": 39.7, "CCSD(T)": 54.9, "range": "18.2 kJ/mol, 35% of their mean size", "signs": "agree"}, "of_which_zero_point_kJ_mol": 3.5, "entropy_at_298_K_J_mol_K": -175.7, "parting": ["Ir–Cl 3.16 Å, order 0.19", "H–O 1.05 Å, order 0.72"], "forming": ["Ir–O 2.13 Å, order 0.40; summed over that group's 2 donor atoms, 0.45", "H–Cl 1.80 Å, order 0.34"], "charge_on_the_first_reactants_atoms_e": -0.03, "structure_Å": "Ir 0.00 0.00 0.00; C -0.35 -0.48 1.75; O -0.57 -0.78 2.83; C 1.95 -0.01 0.38; O 3.05 -0.09 0.61; C -1.86 -0.26 -0.46; O -2.94 -0.47 -0.74; Cl 1.53 2.64 -0.85; O 0.38 0.48 -2.04; H 1.12 1.20 -1.84; O -0.67 1.34 -2.50; H -0.38 2.19 -2.09"}], "lowest_complexes_found": [{"what": "the reactants' complex", "enthalpy_over_the_free_reactants_at_298_K_kJ_mol": {"ωB97M-V": -25.2, "PW6B95-D3(BJ)": -21.8, "PBE0-D3(BJ)": -22.8, "r²SCAN-D4": -23.8, "range": "3.4 kJ/mol, 15% of their mean size", "signs": "agree"}, "entropy_at_298_K_J_mol_K": -134.4, "parting": ["Ir–Cl 2.34 Å, order 0.68", "H–O 0.98 Å, order 0.93"], "forming": ["Ir–O 3.55 Å, order 0.00; summed over that group's 2 donor atoms, 0.03", "H–Cl 2.30 Å, order 0.08"], "charge_on_the_first_reactants_atoms_e": 0.05}]}], "rates": {"°C": [100, 200, 300, 400], "log10_rate_constant_cm3_per_molecule_and_s": {"ωB97M-V": [-23.1, -21.4, -20.2, -19.4], "PW6B95-D3(BJ)": [-23.7, -21.9, -20.6, -19.7], "PBE0-D3(BJ)": [-23.2, -21.5, -20.3, -19.4], "r²SCAN-D4": [-21.2, -19.8, -19.0, -18.3], "CCSD(T)": [-23.3, -21.5, -20.3, -19.5], "range": [2.5, 2.1, 1.6, 1.4]}, "ωB97M-V_log10_chance_per_collision": [-13.7, -12.0, -10.9, -10.1], "ωB97M-V_limited_at_300_°C_by": "a saddle", "ωB97M-V_tunnelling_factor_at_the_highest_saddle": [1.0, 1.0, 1.0, 1.0]}, "run_times": ["search over shapes, conformers and spins, with the learned potential OrbMol-v2, 4 runs (2 to 10 atoms): 10 to 48 s each on 4 vCPUs (AMD EPYC, Intel Xeon).", "ωB97X-D3(BJ) relaxations and vibrations, and single points in four functionals, in PySCF (8 atoms): 3,676 s on 16 vCPUs (Intel Xeon).", "ωB97X-D3(BJ) relaxations and vibrations, and single points in four functionals, in PySCF, 2 runs (2 to 4 atoms): 8 to 23 s each on 4 vCPUs (AMD EPYC).", "ωB97X-D3(BJ) relaxations and vibrations, and single points in four functionals, in PySCF (10 atoms): 1,115 s on 8 vCPUs (Intel Xeon).", "search for a reaction's path, with the learned potential OrbMol-v2, 3 runs (12 atoms): 323 to 454 s each on 16 vCPUs (AMD EPYC, Intel Xeon).", "ωB97X-D3(BJ) saddle search and vibrations, and single points in four functionals, in PySCF (12 atoms): 3,341 s on 8 vCPUs (AMD EPYC).", "ωB97X-D3(BJ) relaxation of a complex, its vibrations, and single points in four functionals, in PySCF (12 atoms): 1,378 s on 8 vCPUs (AMD EPYC).", "CCSD(T) in a triple-zeta basis, and MP2 in that and a quadruple-zeta one, in PySCF (12 atoms): 4,758 s on 32 vCPUs (AMD EPYC).", "CCSD(T) in a triple-zeta basis, and MP2 in that and a quadruple-zeta one, in PySCF, 2 runs (8 to 10 atoms): 1,254 to 3,068 s each on 16 vCPUs (AMD EPYC).", "CCSD(T) in a triple-zeta basis, and MP2 in that and a quadruple-zeta one, in PySCF, 2 runs (2 to 4 atoms): 4 to 10 s each on 4 vCPUs (AMD EPYC)."]}